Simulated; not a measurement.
{"series": "Covers on the 1.07 nm (0001) film of Ru (hcp)", "what_changes": "the element on its upper face, at 7.9 atoms per nm²", "about": "These values are gathered from the members' own records, and the series may have further members that aren't given here. A pair of members is compared in the methods that have both. The methods disagree on it if two put it in opposite orders, each by more than any stated margin, and it's otherwise too close to tell if one is within that margin. Signs are counted likewise. A percentage is null where the mean size is within the margin. Agreement between methods doesn't show that they're right.", "quantities": [{"quantity": "the change in the ballistic conductance along [11-20], in % of the bare film's", "methods_and_checks": ["Plane-wave DFT in VASP, for perfect, free-standing cuts through the crystal, relaxed in r²SCAN, and scaled to each other method's lattice. The cover has one atom in every 2 repeats of the bare film, or 7.9 per nm². It's perfectly ordered, so it changes the bands but scatters nothing. Its atoms lie 2.7 Å apart, in rows that are 4.7 Å apart and run at 60° to [11-20] and 30° to [1-100]. Sizes are nominal. The ballistic conductance counts the open channels at 300 K, and isn't a resistivity. It hasn't been checked against measurements."], "members": [{"member": "Cl", "note": "Cl atoms this close in their rows probably repel one another, so they bind more weakly than in a sparser cover, and their overlap may be much of the change in conductance.", "r²SCAN": -25.0, "PBEsol": -26.0, "RPBE": -24.0}, {"member": "F", "r²SCAN": -21.0, "PBEsol": -21.0, "RPBE": -20.0}, {"member": "H", "r²SCAN": -11.0, "PBEsol": -11.0, "RPBE": -11.0}, {"member": "N", "r²SCAN": -30.0, "PBEsol": -31.0, "RPBE": -30.0}, {"member": "O", "r²SCAN": -31.0, "PBEsol": -31.0, "RPBE": -30.0}], "agreement": {"margin": 3.0, "all methods": {"on_each_member's_sign": {"agree": 5, "disagree": 0}, "on_each_pair's_order": {"agree": 9, "disagree": 0, "too_close_to_tell": 1}}, "PBEsol against r²SCAN": {"on_each_member's_sign": {"agree": 5, "disagree": 0}, "on_each_pair's_order": {"agree": 9, "disagree": 0, "too_close_to_tell": 1}, "mean_difference": -0.4, "mean_absolute_difference_as_percent_of_the_mean_size": 1.7, "mean_absolute_difference_in_changes_between_members_as_percent_of_their_mean_size": 6.1}, "RPBE against r²SCAN": {"on_each_member's_sign": {"agree": 5, "disagree": 0}, "on_each_pair's_order": {"agree": 9, "disagree": 0, "too_close_to_tell": 1}, "mean_difference": 0.6, "mean_absolute_difference_as_percent_of_the_mean_size": 2.5, "mean_absolute_difference_in_changes_between_members_as_percent_of_their_mean_size": 6.1}}}, {"quantity": "the change in the ballistic conductance along [1-100], in % of the bare film's", "methods_and_checks": ["Plane-wave DFT in VASP, for perfect, free-standing cuts through the crystal, relaxed in r²SCAN, and scaled to each other method's lattice. The cover has one atom in every 2 repeats of the bare film, or 7.9 per nm². It's perfectly ordered, so it changes the bands but scatters nothing. Its atoms lie 2.7 Å apart, in rows that are 4.7 Å apart and run at 60° to [11-20] and 30° to [1-100]. Sizes are nominal. The ballistic conductance counts the open channels at 300 K, and isn't a resistivity. It hasn't been checked against measurements."], "members": [{"member": "Cl", "note": "Cl atoms this close in their rows probably repel one another, so they bind more weakly than in a sparser cover, and their overlap may be much of the change in conductance.", "r²SCAN": -18.0, "PBEsol": -18.0, "RPBE": -17.0}, {"member": "F", "r²SCAN": -15.0, "PBEsol": -16.0, "RPBE": -15.0}, {"member": "H", "r²SCAN": -7.0, "PBEsol": -8.0, "RPBE": -8.0}, {"member": "N", "r²SCAN": -22.0, "PBEsol": -22.0, "RPBE": -22.0}, {"member": "O", "r²SCAN": -22.0, "PBEsol": -23.0, "RPBE": -22.0}], "agreement": {"margin": 3.0, "all methods": {"on_each_member's_sign": {"agree": 5, "disagree": 0}, "on_each_pair's_order": {"agree": 8, "disagree": 0, "too_close_to_tell": 2}}, "PBEsol against r²SCAN": {"on_each_member's_sign": {"agree": 5, "disagree": 0}, "on_each_pair's_order": {"agree": 8, "disagree": 0, "too_close_to_tell": 2}, "mean_difference": -0.6, "mean_absolute_difference_as_percent_of_the_mean_size": 3.6, "mean_absolute_difference_in_changes_between_members_as_percent_of_their_mean_size": 8.1}, "RPBE against r²SCAN": {"on_each_member's_sign": {"agree": 5, "disagree": 0}, "on_each_pair's_order": {"agree": 8, "disagree": 0, "too_close_to_tell": 2}, "mean_difference": 0.0, "mean_absolute_difference_as_percent_of_the_mean_size": 2.4, "mean_absolute_difference_in_changes_between_members_as_percent_of_their_mean_size": 10.8}}}]}